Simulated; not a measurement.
{"formula": "Ba3P3N7", "space_group": "P2/c", "property": "band gap", "method": {"name": "HSE06, without phonons or spin–orbit coupling, but for the values that name the coupling", "program": "dft", "known_error": "In our tests on 150 semiconductors to which it gave 1 to 4 eV, HSE06 missed the measured gap by 0.3 eV on average, and was up to about 1 eV too narrow in ionic ones."}, "notes": ["HSE06's band edges were sought on its k-mesh, at points where the ground state's bands lie at or near their edges, and where its own levels pointed to a narrower gap. So a place that symmetry doesn't fix is usually taken from those bands, and is only rough.", "Coordinates of k are in the reciprocal axes of the conventional cell."], "structure": {"cell": {"a": 7.162, "b": 7.83, "c": 7.214, "beta": 104.29}, "sites": [["Ba", "2e", 0, 0.0386, 0.25], ["Ba", "4g", 0.2387, 0.394, 0.9589], ["P", "2f", 0.5, 0.1202, 0.25], ["P", "4g", 0.3332, 0.2017, 0.577], ["N", "2f", 0.5, 0.7082, 0.25], ["N", "4g", 0.1244, 0.2772, 0.5696], ["N", "4g", 0.3342, 0.0075, 0.1059], ["N", "4g", 0.3899, 0.2509, 0.3693]], "relaxed_in": "r²SCAN", "starting_structure": "a guess, made by putting other elements into another crystal's structure, and relaxing or resizing it with learned potentials"}, "values": {"band_gap_eV": 3.92, "gap_type": "indirect", "valence_top_at": "near k = (0.11, 0.5, −0.44)", "conduction_bottom_at": "zone-boundary point k = (0.5, 0.5, 0)", "least_direct_gap_eV": 4.1, "least_direct_gap_at": "near k = (0.06, 0, 0.44)", "band_gap_with_spin_orbit_eV": 3.92}, "ground_state": {"method": "r²SCAN", "program": "dft", "energy_above_hull_meV_per_atom": 0, "band_gap_eV": 3.12, "magnetic_order": "none"}, "notes_on_the_results": {"notes": ["Spin–orbit coupling doesn't change the gap in r²SCAN on this structure, and so is taken not to change HSE06's."]}, "run_times": {"this_property": ["HSE06 single point with band energies (26 atoms, 20 k-points, bands at 10 k-points): 45 s on 16 vCPUs (AMD EPYC).", "r²SCAN+SOC single point with band energies (26 atoms, 30 k-points, with a search for the band edges over many further k-points): 24 s on 16 vCPUs (AMD EPYC).", "Together these used 18 vCPU-minutes.", "Of these, the runs added for a study of the band edges with spin–orbit coupling (methods run: r²SCAN+SOC) used 6.4 vCPU-minutes.", "A calculation may also rest on runs that weren't added for it."]}}